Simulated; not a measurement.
{"material": "amorphous Si₅₀Al₃₂Mg₁₈ oxide", "family": "silicate, aluminate and oxynitride glasses", "design": {"Al": 32, "Mg": 18, "Sr": 0, "La": 0, "Y": 0, "Sc": 0, "Ta": 0, "Ti": 0, "nitrogen": 0}, "nominal_atomic_percent": {"Si": 18.8, "Al": 12.03, "Mg": 6.77, "O": 62.41}, "method": "One small cell of this glass, which a learned potential quenched from the melt. r²SCAN in the DFT code relaxed the atoms without spin, in a cell whose volume the potential had set, and HSE06 was run on the result. A gap lies between a cell's highest filled and lowest empty levels at Γ, so tail and defect states count. The formation energy is from the elements' crystals and O₂ and N₂ molecules, with no correction. The quench is many orders of magnitude faster than any real melt's, and the glass has no hydrogen or pores, so a deposited film may be denser or lighter. This composition may crystallise or unmix when it is really melted.", "check_against_measurements": "None of these values has been checked against measurements.", "atoms_in_the_cell": {"Al": 10, "Mg": 6, "O": 51, "Si": 15}, "shows_crystalline_order": false, "formation_energy_ev_per_atom": -2.973, "r2scan_gap_ev": 4.418, "hse06_gap_ev": 5.542, "relaxation": {"converged": true, "steps": 6, "energy_change_ev": -0.082, "largest_force_left_ev_per_angstrom": 0.02}, "structure_from_the_learned_potential": {"cubic_cell_side_angstrom": 10.277, "positions_angstrom": {"Al": [[6.688, 9.045, 9.863], [3.524, 9.137, 9.531], [0.521, 3.657, 6.683], [5.211, 6.37, 0.228], [9.88, 1.376, 8.391], [7.34, 6.882, 5.523], [0.179, 0.784, 5.538], [7.731, 7.094, 8.451], [5.665, 3.164, 10.245], [3.247, 9.348, 3.759]], "Mg": [[5.882, 4.602, 7.704], [0.009, 8.091, 4.655], [5.414, 4.391, 4.227], [9.849, 5.246, 4.207], [9.231, 3.179, 0.7], [0.522, 8.571, 7.834]], "O": [[10.195, 4.465, 8.054], [2.595, 8.653, 8.041], [9.308, 5.022, 0.161], [0.184, 10.08, 8.986], [0.418, 0.184, 1.365], [5.458, 6.183, 1.915], [1.399, 6.062, 9.581], [5.936, 2.713, 8.559], [5.126, 9.637, 9.749], [3.562, 7.386, 0.038], [7.092, 2.887, 1.127], [7.86, 9.565, 0.715], [3.44, 5.197, 4.164], [7.408, 8.881, 8.185], [0.464, 1.896, 6.968], [9.297, 8.955, 2.832], [9.489, 3.792, 5.445], [3.233, 9.348, 5.504], [5.006, 8.433, 7.228], [9.901, 2.594, 2.372], [7.434, 3.221, 3.841], [7.155, 2.955, 6.385], [1.137, 4.19, 3.505], [0.366, 2.058, 9.855], [0.237, 9.4, 6.073], [3.151, 6.75, 6.354], [6.616, 7.23, 9.839], [2.53, 0.14, 10.148], [5.21, 2.611, 3.049], [8.197, 1.484, 8.371], [4.711, 4.521, 6.178], [2.462, 2.497, 2.264], [4.198, 7.945, 3.375], [6.159, 6.275, 4.338], [1.161, 1.595, 4.351], [1.057, 7.935, 1.078], [8.951, 6.695, 4.993], [8.784, 1.237, 5.185], [5.298, 4.827, 9.711], [3.888, 0.378, 2.815], [7.06, 6.148, 7.156], [6.756, 8.378, 2.797], [2.462, 5.735, 1.736], [1.521, 9.119, 3.392], [4.473, 2.171, 0.697], [2.013, 4.365, 6.245], [9.486, 7.002, 8.586], [1.088, 6.574, 3.912], [6.151, 0.564, 6.918], [7.042, 8.613, 5.617], [7.279, 0.726, 2.8]], "Si": [[5.609, 7.258, 3.107], [7.785, 9.508, 2.307], [6.386, 9.244, 6.912], [6.812, 2.266, 2.623], [3.471, 8.314, 6.684], [8.272, 2.737, 5.192], [3.301, 5.21, 5.859], [10.139, 5.569, 9.201], [6.867, 1.851, 7.585], [1.042, 2.575, 3.087], [1.008, 0.569, 10.212], [3.936, 1.827, 2.159], [0.538, 9.079, 2.142], [2.086, 5.503, 3.289], [2.093, 6.775, 0.557]]}}, "structure_relaxed_by_dft": {"cubic_cell_side_angstrom": 10.277, "positions_angstrom": {"Al": [[6.68, 9.042, 9.865], [3.534, 9.157, 9.528], [0.521, 3.658, 6.67], [5.21, 6.358, 0.25], [9.908, 1.405, 8.396], [7.339, 6.877, 5.537], [0.193, 0.781, 5.54], [7.74, 7.084, 8.469], [5.641, 3.152, 10.243], [3.246, 9.331, 3.758]], "Mg": [[5.858, 4.604, 7.706], [10.271, 8.102, 4.634], [5.379, 4.38, 4.223], [9.887, 5.274, 4.226], [9.239, 3.172, 0.699], [0.522, 8.585, 7.83]], "O": [[10.194, 4.454, 8.051], [2.601, 8.661, 8.037], [9.295, 5.014, 0.144], [0.191, 10.097, 8.973], [0.395, 0.196, 1.369], [5.461, 6.145, 1.934], [1.405, 6.057, 9.59], [5.951, 2.73, 8.555], [5.133, 9.663, 9.752], [3.573, 7.404, 0.057], [7.073, 2.877, 1.133], [7.855, 9.571, 0.711], [3.447, 5.205, 4.157], [7.419, 8.871, 8.197], [0.474, 1.901, 6.963], [9.295, 8.941, 2.831], [9.49, 3.792, 5.419], [3.227, 9.353, 5.504], [5.02, 8.459, 7.227], [9.89, 2.598, 2.371], [7.415, 3.203, 3.839], [7.178, 2.969, 6.388], [1.14, 4.204, 3.473], [0.384, 2.065, 9.872], [0.21, 9.393, 6.074], [3.192, 6.764, 6.344], [6.611, 7.225, 9.858], [2.517, 0.121, 10.18], [5.181, 2.593, 3.041], [8.222, 1.542, 8.407], [4.695, 4.511, 6.172], [2.442, 2.468, 2.24], [4.199, 7.921, 3.391], [6.154, 6.262, 4.358], [1.151, 1.609, 4.349], [1.062, 7.943, 1.08], [8.94, 6.704, 4.98], [8.786, 1.232, 5.2], [5.279, 4.824, 9.713], [3.884, 0.336, 2.77], [7.067, 6.135, 7.175], [6.745, 8.353, 2.78], [2.464, 5.748, 1.736], [1.501, 9.129, 3.399], [4.466, 2.13, 0.675], [1.98, 4.42, 6.209], [9.504, 6.995, 8.576], [1.109, 6.583, 3.941], [6.198, 0.568, 6.939], [7.062, 8.607, 5.631], [7.262, 0.709, 2.804]], "Si": [[5.606, 7.232, 3.12], [7.777, 9.493, 2.305], [6.41, 9.246, 6.919], [6.785, 2.246, 2.624], [3.491, 8.332, 6.686], [8.279, 2.729, 5.18], [3.294, 5.228, 5.844], [10.149, 5.565, 9.201], [6.898, 1.868, 7.586], [1.034, 2.58, 3.077], [1.002, 0.567, 10.212], [3.909, 1.792, 2.136], [0.537, 9.089, 2.135], [2.093, 5.517, 3.288], [2.101, 6.79, 0.562]]}}, "run_times": ["a learned potential's quench at 7 K/ps in LAMMPS, 4 melts to a run, 4 runs (399 atoms): 4,432 to 5,170 s each on 4 vCPUs (AMD EPYC).", "a learned potential's quench of 6 small cells in LAMMPS (80 atoms): 225 s on 4 vCPUs (AMD EPYC).", "r²SCAN relaxation, 6 runs (80 to 83 atoms): 23 to 37 s each on 16 vCPUs (Intel Xeon).", "r²SCAN single point, 6 runs (80 to 83 atoms): 7 to 12 s each on 16 vCPUs (Intel Xeon).", "HSE06 single point, 6 runs (80 to 83 atoms): 22 to 35 s each on 16 vCPUs (Intel Xeon)."]}